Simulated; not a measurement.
{"formula": "Sr3Ga10GeO20", "space_group": "C2/m", "property": "phonon spectrum", "method": {"name": "harmonic phonons by finite displacements in r²SCAN", "program": "Our DFT code for the forces and phonopy 4.13 for the interpolation, with our own scripts for the force constants and sums", "known_error": "In our tests of r²SCAN, 11 of 136 crystals with a measured structure had an imaginary mode, and in 7 crystals whose lowest mode was at 20i to 73i cm⁻¹, VASP's lay within 9 cm⁻¹ of it."}, "notes": ["The force constants are from frozen waves at 6 distinct wavevectors, on a superlattice that is at least 10 Å across.", "The LO–TO splitting is from Born charges and ε∞ found by perturbation theory in our DFT code with r²SCAN.", "The optical frequencies at Γ are without the shift of the longitudinal modes.", "The zone's boundary is listed only where a wave doubles the cell.", "The dispersion's lines are in the reciprocal axes of the conventional cell, and run from Γ up to the wave that doubles the primitive cell. A point with * is interpolated, which is least sure for the lowest branches, and can make a real mode imaginary. At ζ = 0 the longitudinal modes have their shift for that direction. Only the lowest and the highest modes are listed, and … stands for the rest.", "A negative frequency is an imaginary one.", "Wavevectors q are in the reciprocal axes of the conventional cell.", "The remaining notes are on the crystal's structure and ground state.", "The gap in r²SCAN is typically 20 to 30% too narrow, by our tests."], "caution": "Some of these results are doubtful; see the notes after them.", "structure": {"cell": {"a": 15.546, "b": 11.638, "c": 5.071, "beta": 108.46}, "sites": [["Sr", "2a", 0, 0, 0], ["Sr", "4i", 0.2774, 0, 0.288], ["Ga", "4h", 0, 0.3678, 0.5], ["Ga", "8j", 0.1385, 0.2853, 0.1671], ["Ga", "8j", 0.1427, 0.1357, 0.6555], ["Ge", "2b", 0, 0.5, 0], ["O", "4i", 0.0933, 0, 0.4988], ["O", "4i", 0.4343, 0, 0.6203], ["O", "8j", 0.0723, 0.3854, 0.896], ["O", "8j", 0.0814, 0.2545, 0.431], ["O", "8j", 0.1412, 0.1411, 0.0166], ["O", "8j", 0.2405, 0.3648, 0.3469]], "relaxed_in": "r²SCAN", "starting_structure": "a guess, made by putting other elements into another crystal's structure, and relaxing or resizing it with learned potentials"}, "values": {"has_imaginary_modes": true, "most_imaginary_frequency_cm-1": -40, "most_imaginary_at": "q = (1, 0, 1/2)", "highest_frequency_cm-1": 854, "optical_frequencies_at_gamma_cm-1": [61, 65, 74, 80, 81, 92, 100, 106, 113, 114, 114, 117, 122, 124, 127, 143, 143, 148, 149, 160, 166, 171, 174, 180, 182, 184, 186, 186, 194, 208, 209, 210, 216, 220, 224, 224, 233, 238, 240, 255, 260, 262, 264, 267, 277, 281, 290, 304, 307, 318, 321, 327, 331, 345, 356, 367, 391, 401, 414, 436, 436, 437, 446, 458, 464, 465, 485, 500, 502, 503, 512, 516, 530, 533, 562, 583, 601, 605, 605, 641, 643, 649, 672, 676, 684, 686, 689, 701, 705, 707, 715, 739, 750, 750, 772, 795, 805, 826, 828], "highest_longitudinal_frequency_at_gamma_cm-1": 852, "frequencies_at_zone_boundary_cm-1": {"q = (1, 0, 1/2)": [-40, 51, 57, 73, 77, 84, 89, 93, 93, 108, 117, 120, 121, 122, 123, 124, 132, 137, 137, 141, 142, 153, 154, 162, 167, 169, 171, 173, 173, 180, 181, 187, 191, 194, 207, 208, 221, 223, 226, 243, 250, 252, 257, 260, 261, 276, 276, 284, 287, 289, 303, 306, 316, 319, 329, 332, 345, 347, 364, 369, 379, 405, 410, 436, 457, 461, 463, 466, 494, 494, 499, 505, 515, 515, 535, 547, 554, 570, 587, 606, 608, 614, 636, 653, 658, 667, 667, 674, 695, 696, 698, 700, 717, 737, 737, 759, 763, 764, 803, 809, 811, 819], "q = (0, 0, 1/2)": [-28, 35, 68, 72, 80, 80, 91, 91, 97, 106, 109, 110, 111, 116, 121, 122, 126, 132, 141, 148, 151, 152, 159, 162, 165, 165, 168, 180, 182, 182, 187, 191, 198, 203, 204, 212, 220, 226, 227, 234, 239, 242, 248, 264, 273, 276, 277, 289, 290, 296, 297, 304, 309, 310, 323, 336, 346, 350, 368, 372, 379, 405, 410, 436, 440, 457, 469, 485, 488, 489, 507, 508, 512, 518, 533, 547, 552, 569, 587, 609, 611, 620, 635, 656, 656, 659, 673, 679, 690, 692, 694, 699, 718, 735, 746, 756, 758, 770, 802, 811, 812, 816], "q = (1/2, 1/2, 1/2)": [-26, 29, 62, 75, 84, 85, 93, 96, 100, 105, 111, 111, 114, 122, 125, 126, 133, 136, 138, 141, 150, 154, 157, 160, 160, 161, 169, 173, 179, 185, 186, 191, 199, 199, 202, 208, 216, 221, 224, 240, 246, 247, 254, 259, 260, 277, 282, 288, 289, 293, 300, 307, 308, 316, 327, 337, 341, 349, 367, 368, 379, 404, 412, 439, 445, 456, 466, 479, 484, 499, 499, 514, 515, 515, 531, 546, 556, 569, 587, 606, 609, 616, 642, 646, 656, 671, 672, 674, 682, 691, 697, 714, 720, 725, 749, 752, 762, 767, 804, 806, 814, 817], "q = (1, 0, 0)": [39, 43, 47, 49, 65, 69, 69, 75, 80, 98, 110, 113, 114, 115, 115, 121, 126, 136, 139, 139, 149, 159, 161, 164, 168, 169, 176, 185, 195, 195, 196, 200, 205, 207, 211, 211, 220, 221, 223, 239, 243, 249, 252, 253, 255, 261, 268, 275, 281, 307, 308, 312, 317, 328, 328, 334, 340, 365, 370, 391, 398, 426, 435, 437, 437, 454, 457, 466, 468, 486, 494, 505, 515, 521, 524, 524, 542, 563, 593, 599, 605, 641, 641, 642, 651, 671, 677, 685, 689, 695, 698, 700, 711, 731, 738, 757, 762, 775, 796, 801, 818, 854], "q = (1/2, 1/2, 0)": [49, 49, 55, 56, 66, 69, 78, 85, 92, 97, 100, 103, 112, 115, 118, 127, 131, 138, 141, 142, 145, 150, 154, 161, 164, 168, 175, 178, 183, 191, 194, 204, 208, 209, 212, 216, 220, 224, 231, 234, 239, 239, 259, 259, 266, 268, 275, 277, 285, 291, 299, 309, 312, 327, 328, 331, 339, 367, 371, 388, 402, 415, 436, 438, 441, 454, 462, 466, 480, 493, 498, 506, 508, 518, 523, 523, 541, 563, 601, 605, 606, 608, 644, 648, 655, 662, 674, 692, 692, 693, 703, 710, 715, 721, 742, 753, 764, 773, 799, 799, 830, 840]}, "dispersion_cm-1": {"(ζ, 0, 0)": {"ζ = 0": [0, 0, 0, 65, 74, 74, 80, 81, 93, 100, 106, 113, 114, 116, 117, 122, 124, "…", 772, 795, 805, 828, 853], "ζ = 1/2*": [29, 32, 54, 55, 66, 68, 73, 85, 91, 91, 101, 106, 110, 112, 115, "…", 774, 795, 803, 824, 853], "ζ = 1": [39, 43, 47, 49, 65, 69, 69, 75, 80, 98, 110, 113, 114, 115, 115, "…", 775, 796, 801, 818, 854]}, "(0, ζ, 0)": {"ζ = 0": [0, 0, 0, 61, 65, 74, 80, 92, 99, 104, 109, 113, 114, 115, 117, 122, 124, "…", 772, 795, 805, 826, 830], "ζ = 1/2*": [36, 46, 51, 65, 66, 69, 75, 83, 89, 97, 101, 107, 109, 121, 123, "…", 775, 798, 799, 822, 842], "ζ = 1": [39, 43, 47, 49, 65, 69, 69, 75, 80, 98, 110, 113, 114, 115, 115, "…", 775, 796, 801, 818, 854]}, "(0, 0, ζ)": {"ζ = 0": [0, 0, 0, 65, 70, 74, 80, 81, 93, 100, 106, 113, 114, 114, 117, 122, 124, "…", 775, 795, 805, 827, 828], "ζ = 1/4*": [40, 50, 56, 69, 72, 77, 81, 85, 87, 101, 104, 114, 120, 120, 124, "…", 773, 797, 807, 821, 823], "ζ = 1/2": [-28, 35, 68, 72, 80, 80, 91, 91, 97, 106, 109, 110, 111, 116, 121, "…", 770, 802, 811, 812, 816]}}, "density_of_states": {"bin_width_cm-1": 50, "percent_of_modes": [2, 8, 11, 11, 10, 8, 7, 4, 4, 6, 6, 3, 5, 7, 4, 4, 3, 0], "percent_imaginary": 0.3}, "mean_frequency_cm-1": null, "zero_point_energy_meV_per_atom": null, "vibrational_entropy_J_per_K_mol_atoms": null, "isochoric_heat_capacity_J_per_K_mol_atoms": null}, "ground_state": {"method": "r²SCAN", "program": "our DFT code", "energy_above_hull_meV_per_atom": 7, "magnetic_order": "none"}, "notes_on_the_results": {"notes": ["There are imaginary modes at 3 of the 6 wavevectors that were calculated. The lowest calculated mode is 40i cm⁻¹ at q = (1, 0, 1/2). It has 57% of its kinetic energy on Sr, 31% on O and 12% on Ga. So the crystal would distort at 0 K, unless zero-point motion prevents it. Heat can make such a structure stable, which harmonic phonons can't show.", "The sums over the modes don't count as values, since they need every mode to be real. With every imaginary mode, which is 0.3% of all, taken as a real one of the same size, the sums over the zone give a mean frequency of 366 cm⁻¹, a zero-point energy of 68.1 meV per atom, and at 298 K an entropy of 20.6 and a heat capacity of 18.8 J/(K·mol of atoms). The lowest gap in the spectrum runs from 572 to 581 cm⁻¹."]}, "run_times": {"this_property": ["Our DFT code, r²SCAN single point, 251 runs: from 15 s (34 atoms, 64 k-points) to 4.9 min (68 atoms, 32 k-points) on 16 vCPUs, summing to 5.6 h.", "Our DFT code, r²SCAN DFPT permittivity and Born charges with their ground state (34 atoms, 24 k-points, further k-points of its own for the field's response): 97 s on 16 vCPUs (Intel Xeon).", "phonopy, phonon spectrum and thermal properties from given force constants (34 atoms): 16 s on 4 vCPUs (AMD EPYC).", "phonopy, phonon density of states from given force constants (34 atoms): 6 s on 4 vCPUs (AMD EPYC).", "phonopy, phonon dispersion from given force constants (34 atoms): 3 s on 4 vCPUs (AMD EPYC).", "Together these used 89 vCPU-hours."]}}